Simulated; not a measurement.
{"material": "amorphous Mg₄₄Al₂₉Si₂₇ oxide", "family": "silicate, aluminate and oxynitride glasses", "design": {"Al": 29, "Mg": 44, "Sr": 0, "La": 0, "Y": 0, "Sc": 0, "Ta": 0, "Ti": 0, "nitrogen": 0}, "nominal_atomic_percent": {"Mg": 18.22, "Al": 12.01, "Si": 11.18, "O": 58.59}, "method": "One small cell of this glass, which a learned potential quenched from the melt. r²SCAN in the DFT code relaxed the atoms without spin, in a cell whose volume the potential had set, and HSE06 was run on the result. A gap lies between a cell's highest filled and lowest empty levels at Γ, so tail and defect states count. The formation energy is from the elements' crystals and O₂ and N₂ molecules, with no correction. The quench is many orders of magnitude faster than any real melt's, and the glass has no hydrogen or pores, so a deposited film may be denser or lighter. This composition may crystallise or unmix when it is really melted.", "check_against_measurements": "None of these values has been checked against measurements.", "atoms_in_the_cell": {"Al": 10, "Mg": 15, "O": 48, "Si": 9}, "shows_crystalline_order": false, "formation_energy_ev_per_atom": -2.999, "r2scan_gap_ev": 4.431, "hse06_gap_ev": 5.542, "relaxation": {"converged": true, "steps": 4, "energy_change_ev": -0.044, "largest_force_left_ev_per_angstrom": 0.033}, "structure_from_the_learned_potential": {"cubic_cell_side_angstrom": 10.006, "positions_angstrom": {"Al": [[5.46, 6.566, 5.82], [0.285, 4.003, 6.975], [0.831, 5.984, 4.754], [4.941, 1.166, 1.813], [3.996, 8.521, 7.767], [3.226, 4.273, 5.511], [8.921, 7.917, 9.696], [9.337, 0.349, 1.678], [7.124, 0.152, 9.35], [3.141, 8.0, 0.674]], "Mg": [[7.936, 5.189, 4.545], [5.626, 3.291, 4.209], [2.974, 2.815, 8.3], [9.992, 2.441, 9.61], [3.862, 1.014, 4.814], [2.067, 2.67, 2.919], [5.903, 7.074, 9.271], [4.863, 4.354, 1.547], [9.3, 7.719, 2.825], [2.622, 6.183, 2.825], [8.745, 6.6, 6.851], [9.679, 4.979, 1.716], [7.28, 2.287, 1.057], [8.756, 1.202, 6.8], [5.176, 4.532, 7.955]], "O": [[9.719, 4.86, 5.501], [0.76, 1.386, 1.457], [4.882, 2.57, 7.866], [9.354, 5.127, 8.005], [2.018, 9.276, 0.632], [2.334, 6.461, 0.543], [5.98, 0.782, 0.484], [2.31, 8.375, 7.378], [7.309, 8.432, 9.217], [4.995, 7.104, 7.428], [7.604, 3.362, 4.28], [5.662, 2.727, 2.192], [5.653, 1.693, 5.478], [0.044, 3.465, 3.048], [2.508, 5.626, 4.707], [4.432, 0.076, 7.047], [3.692, 7.789, 2.376], [0.384, 7.328, 5.8], [5.662, 5.298, 3.413], [9.71, 8.054, 8.111], [3.682, 4.372, 9.441], [6.846, 5.31, 8.593], [8.088, 6.049, 2.753], [8.576, 0.94, 0.017], [4.799, 0.046, 3.216], [4.827, 4.859, 6.025], [9.437, 1.634, 4.911], [0.276, 9.81, 6.229], [3.269, 1.532, 1.482], [4.341, 8.343, 9.505], [7.214, 6.509, 5.711], [1.89, 1.539, 9.176], [9.681, 2.562, 7.664], [9.242, 8.686, 1.184], [8.84, 6.238, 0.186], [0.642, 6.351, 3.047], [9.81, 9.499, 3.495], [8.354, 3.725, 0.248], [5.891, 5.948, 0.966], [4.726, 7.846, 4.815], [6.306, 7.908, 2.716], [2.935, 4.422, 1.936], [3.534, 2.985, 4.358], [1.956, 0.852, 4.32], [2.08, 3.864, 6.842], [1.002, 4.17, 0.192], [6.969, 0.838, 7.675], [8.293, 1.515, 2.561]], "Si": [[2.063, 0.855, 0.603], [4.874, 8.417, 3.332], [0.799, 8.407, 6.958], [0.487, 0.358, 4.653], [6.499, 6.298, 2.427], [2.434, 4.848, 0.398], [5.504, 1.322, 7.03], [8.295, 5.01, 9.252], [8.848, 2.573, 3.672]]}}, "structure_relaxed_by_dft": {"cubic_cell_side_angstrom": 10.006, "positions_angstrom": {"Al": [[5.455, 6.566, 5.803], [0.284, 3.978, 6.961], [0.833, 5.974, 4.759], [4.935, 1.18, 1.808], [3.984, 8.516, 7.759], [3.225, 4.268, 5.516], [8.923, 7.917, 9.7], [9.345, 0.347, 1.681], [7.123, 0.15, 9.36], [3.138, 8.002, 0.661]], "Mg": [[7.927, 5.195, 4.53], [5.622, 3.3, 4.233], [2.978, 2.798, 8.315], [10.001, 2.436, 9.604], [3.858, 0.999, 4.82], [2.066, 2.682, 2.908], [5.9, 7.071, 9.258], [4.874, 4.382, 1.605], [9.299, 7.72, 2.833], [2.625, 6.206, 2.831], [8.744, 6.564, 6.845], [9.691, 4.979, 1.701], [7.288, 2.285, 1.054], [8.742, 1.195, 6.785], [5.189, 4.515, 7.949]], "O": [[9.713, 4.859, 5.502], [0.762, 1.393, 1.482], [4.885, 2.55, 7.867], [9.377, 5.109, 8.014], [2.029, 9.292, 0.638], [2.322, 6.466, 0.545], [5.968, 0.797, 0.472], [2.293, 8.371, 7.371], [7.309, 8.431, 9.233], [4.99, 7.105, 7.414], [7.607, 3.369, 4.27], [5.667, 2.732, 2.2], [5.658, 1.685, 5.477], [0.048, 3.475, 3.059], [2.51, 5.624, 4.712], [4.421, 0.074, 7.036], [3.71, 7.788, 2.356], [0.364, 7.324, 5.794], [5.676, 5.31, 3.399], [9.701, 8.047, 8.108], [3.666, 4.379, 9.432], [6.86, 5.312, 8.577], [8.088, 6.066, 2.746], [8.579, 0.935, 0.021], [4.784, 0.053, 3.207], [4.842, 4.837, 6.011], [9.447, 1.648, 4.913], [0.259, 9.811, 6.242], [3.263, 1.559, 1.486], [4.341, 8.343, 9.494], [7.21, 6.502, 5.711], [1.875, 1.539, 9.19], [9.666, 2.546, 7.662], [9.272, 8.682, 1.186], [8.838, 6.237, 0.185], [0.646, 6.354, 3.053], [9.799, 9.491, 3.512], [8.363, 3.731, 0.246], [5.888, 5.974, 0.962], [4.717, 7.851, 4.799], [6.316, 7.929, 2.708], [2.94, 4.446, 1.945], [3.539, 2.98, 4.355], [1.954, 0.836, 4.349], [2.081, 3.835, 6.84], [1.01, 4.162, 0.211], [6.965, 0.825, 7.678], [8.298, 1.517, 2.557]], "Si": [[2.058, 0.867, 0.626], [4.879, 8.428, 3.318], [0.784, 8.397, 6.951], [0.481, 0.36, 4.671], [6.502, 6.319, 2.416], [2.436, 4.854, 0.404], [5.504, 1.303, 7.026], [8.302, 5.011, 9.247], [8.85, 2.574, 3.669]]}}, "run_times": ["a learned potential's quench at 7 K/ps in LAMMPS, 4 melts to a run, 4 runs (401 atoms): 4,574 to 5,986 s each on 4 vCPUs (AMD EPYC).", "a learned potential's quench of 6 small cells in LAMMPS (82 atoms): 294 s on 4 vCPUs (AMD EPYC).", "r²SCAN relaxation, 6 runs (82 atoms): 16 to 39 s each on 16 vCPUs (AMD EPYC, Intel Xeon).", "r²SCAN single point, 6 runs (82 atoms): 6 to 10 s each on 16 vCPUs (AMD EPYC, Intel Xeon).", "HSE06 single point, 6 runs (82 atoms): 19 to 45 s each on 16 vCPUs (AMD EPYC, Intel Xeon)."]}